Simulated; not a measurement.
{"film": "amorphous In–Zn oxide (In:Zn = 1:5)", "defect": "one added O", "method": "Plane-wave PAW DFT in our DFT code, at the one k-point (¼, ¼, ¼) and at the film's own fixed lattice. r²SCAN found the structures, with the middle of a smooth cutoff at 330 eV in the searches and then at 540 eV. HSE06, DD-PBE0 and HISS are single points at those structures, at 510 eV. DD-PBE0 has 1/ε∞ = 0.253 of exact exchange, by the film's calculated ε∞, and HISS is a double range-separated hybrid. An even number of electrons was relaxed without spin, and then tested for a lower magnetic state in r²SCAN, but in the hybrids only at a peroxide's saddles with a narrow gap. \"HSE06, relaxed\" is no single point, but has each structure converged again in HSE06. At each charge DFT relaxed starting structures about the site. Where a first round of those gave a form of the wanted sort, with an even number of electrons, a learned potential proposed more. The lowest form of that sort was taken, which needn't be the lowest in the cell. Where hops were searched, it then settled, step by step, into any lower minimum that it reaches with its charge kept, either over less than 0.2 eV or, if that minimum is no hop away, by a way no higher than its lowest hop. The film wasn't annealed about it. At −2 the added O is an oxide ion like the rest, and is taken to be the one that is left over when all O are matched to the perfect film's sites by the least movement. At 0 two O are bonded, as a peroxide. The first starts lay within about 3.5 Å of the chosen O, and were followed wherever they relaxed to. The charge −1, which has one hole within 4.2 Å of the added O, was searched from their forms. A single hole counts as trapped if two atoms have at least 0.45 of its spin in r²SCAN, by Hirshfeld's moments. r²SCAN tends to spread a hole, and to distort the film too little about it. It may find none where a hybrid would, and the hybrids' single points may bind one too weakly. That, or a missed form, would make the correlation energy U too low. So a hole was also relaxed in HSE06 directly, with the metals pushed back from one O near the defect, and the spin set there. It began from r²SCAN's lowest minimum, or from the form with no hole, and r²SCAN's starts may include its result. In \"HSE06, relaxed\", levels and comparisons between sites take the lower of the two forms, unless that hole went over 4.2 Å away. Where it's over 0.1 eV the lower, those comparisons leave out the other methods' values that involve this charge, as a film's means always do. They leave out those values in every method where HSE06's hole didn't stay at the defect, and r²SCAN's lies over 0.2 eV above one that spread or went elsewhere. A hop moves the defect by over 1.5 Å, or changes which anions are bonded to each other. It keeps its charge all the way, and in r²SCAN has a barrier back of at least 0.15 eV. Ways on which the charge leaves for a band weren't aimed at, and don't count. An oxide ion often moves by pushing on the next, so any O within 3 Å of it may make that move. But where the spare's own place moves no more than 1.5 Å, it's called a rearrangement, and isn't ranked among the ion's hops. A peroxide's paths were searched without spin, so a lower one on which its two holes part would be missed. A hop's barrier is r²SCAN's highest saddle over the start, with no zero-point energy or correction for images. Where it has several, those within 0.1 eV of that one were tested too, and some lower ones, as where its prefactor is large. So was every saddle at which a peroxide's bond is over 1.6 Å long, or shared with a third O, as the hybrids raise those. Its rate adds the waiting time over any of them that lengthens the wait by a quarter or more in some method. An untested one may still be the slowest. A rate is along that one way, and counts no time in any minimum but the start. A hop's end may fall further. A single hop may be undone, so these aren't the activation energies of diffusion. Rates are from harmonic transition-state theory with quantum modes and no thermal expansion, times Skodje and Truhlar's tunnelling factor for a parabolic barrier. A prefactor is one saddle's rate divided by exp(−barrier/kT), so it includes the zero-point energy, which the barrier leaves out. Every method's rate has r²SCAN's prefactor, in which any other mode within 15 cm⁻¹ of zero counts as 15. A hop is a site's lowest of its sort in r²SCAN, even where the defect would sooner ionise. A site has no value where none of that sort was converged, and may have none where its search suggests a lower one, so those that have one needn't be typical. Nor has it one in a method in which the hop is shallow, with a filled level at its start or a counted saddle over the conduction edge or within 0.3 eV of it. Of a site's hops that end with the same sort of bonds among anions, only the lowest counts, and none does where a lower way was left unjoined. Two sites that lead to one form and hop count once. Each quantity is over the sites that have it in all the methods shown, if there are at least four, and a method that lacks over a fifth of its sites isn't shown. Any groups are by the metals about the defect's anion at the start.", "film's_making": "The film is modelled by 6 cubic, periodic and stoichiometric cells of 150 atoms, with no surface and no hydrogen of their own. A learned potential cooled each from a melt, at 30 K/ps from 1,900 to 700 K, at no pressure. Most compositions were cooled more slowly, but those like this one then tend to crystallise. 2 more of this film's cells were dropped for beginning to crystallise. r²SCAN relaxed the cells to zero pressure, though a cube keeps a shear stress of about 1 GPa, and aged them: it put a vacancy (neutral, and +2) or a proton at each O, or a hydride beside each metal atom, relaxed, undid that and relaxed again, and kept any form that was over 0.04 eV lower with no O–O or metal–metal bond. A wider search can still find lower ones. A sputtered or ALD film isn't made so, and its structure may differ.", "known_errors": {"hops": "At 14 sites of seven such defects in two compositions, r²SCAN's search was repeated with about twice the starts and paths. Two, of F and Cl in an O's place, found lower starts and hadn't ended. Of the others' 14 lowest barriers, eight stayed within 0.05 eV, and six fell, by 3 to 23%, so a lower hop is often missed. Converged again in cells four times as large, in r²SCAN at the lower cutoff, 13 barriers moved by 0.06 eV (root mean square; 4% of their mean), and one of them by about 20%. Another, which moves 26 atoms, didn't converge there. At the same structures, 94 r²SCAN barriers, none of them O₂'s, differed in VASP by 0.05 eV (root mean square; 4% of their mean), and the oxide ion's by 9%. Against the RPA at the same structures, 131 barriers of F, Cl, N₂ and the oxide ion differed by 8% in r²SCAN, 4% in HSE06, 5% in DD-PBE0 and 14% in HISS (root mean squares, over their mean of 1.3 eV). But 31 of a peroxide were on average 5% under the RPA's in r²SCAN, and 28% over it in HSE06, 33% in DD-PBE0 and 55% in HISS. These defects' prefactors weren't tested, and nor was the harmonic approximation."}, "lab_check": {"hops": "We know of no measured barrier or rate that is surely this defect's, so these values are unchecked."}, "density_g/cm³": 5.92, "sites": "12 in 6 cells, each an O that was chosen at random, apart from its cell's others", "of_which_are_in_a_lower_form_of_their_cell,_to_which_the_defect_led,_and_needn't_be_typical": 3, "sites_at_which_a_hop_was_found,_by_charge": {"−2": 12, "0": 12}, "the barrier of the lowest hop found at charge −2 (the spare oxide ion moves on), in eV": {"sites": 7, "mean": {"r²SCAN": 1.05, "HSE06": 1.09, "DD-PBE0": 1.09, "HISS": 1.12, "HSE06, relaxed": 1.09}, "standard_deviation": {"r²SCAN": 0.35, "HSE06": 0.39, "DD-PBE0": 0.39, "HISS": 0.42, "HSE06, relaxed": 0.39}, "least": {"r²SCAN": 0.52, "HSE06": 0.5, "DD-PBE0": 0.5, "HISS": 0.56, "HSE06, relaxed": 0.5}, "most": {"r²SCAN": 1.45, "HSE06": 1.58, "DD-PBE0": 1.58, "HISS": 1.73, "HSE06, relaxed": 1.58}, "note": "Those that have it needn't be typical. At 4 of them, in some method and with electrons at the conduction edge, the defect may sooner change its charge."}, "log10 of the rate per second of the lowest hop found at charge −2 (the spare oxide ion moves on), at 100 °C": {"sites": 7, "mean": {"r²SCAN": -1.1, "HSE06": -1.6, "DD-PBE0": -1.6, "HISS": -2.1, "HSE06, relaxed": -1.6}, "standard_deviation": {"r²SCAN": 4.9, "HSE06": 5.4, "DD-PBE0": 5.4, "HISS": 5.8, "HSE06, relaxed": 5.4}}, "log10 of the rate per second of the lowest hop found at charge −2 (the spare oxide ion moves on), at 250 °C": {"sites": 7, "mean": {"r²SCAN": 3.0, "HSE06": 2.6, "DD-PBE0": 2.6, "HISS": 2.3, "HSE06, relaxed": 2.6}, "standard_deviation": {"r²SCAN": 3.5, "HSE06": 3.9, "DD-PBE0": 3.9, "HISS": 4.2, "HSE06, relaxed": 3.9}}, "log10 of the rate per second of the lowest hop found at charge −2 (the spare oxide ion moves on), at 400 °C": {"sites": 7, "mean": {"r²SCAN": 5.3, "HSE06": 5.0, "DD-PBE0": 5.0, "HISS": 4.7, "HSE06, relaxed": 5.0}, "standard_deviation": {"r²SCAN": 2.8, "HSE06": 3.1, "DD-PBE0": 3.1, "HISS": 3.3, "HSE06, relaxed": 3.1}}, "the barrier of the lowest hop found at charge 0 (the O–O bond passes to another pair of O), in eV": {"sites": 12, "mean": {"r²SCAN": 0.94, "HSE06": 1.39, "DD-PBE0": 1.41, "HISS": 1.71, "HSE06, relaxed": 1.38}, "standard_deviation": {"r²SCAN": 0.19, "HSE06": 0.22, "DD-PBE0": 0.22, "HISS": 0.24, "HSE06, relaxed": 0.21}, "least": {"r²SCAN": 0.59, "HSE06": 0.95, "DD-PBE0": 0.97, "HISS": 1.23, "HSE06, relaxed": 1.0}, "most": {"r²SCAN": 1.24, "HSE06": 1.67, "DD-PBE0": 1.69, "HISS": 2.0, "HSE06, relaxed": 1.67}, "note": "At 12 of them, in some method and with electrons at the conduction edge, the defect may sooner change its charge."}, "log10 of the rate per second of the lowest hop found at charge 0 (the O–O bond passes to another pair of O), at 100 °C": {"sites": 12, "mean": {"r²SCAN": 0.7, "HSE06": -5.4, "DD-PBE0": -5.7, "HISS": -9.7, "HSE06, relaxed": -5.3}, "standard_deviation": {"r²SCAN": 2.6, "HSE06": 2.9, "DD-PBE0": 2.9, "HISS": 3.1, "HSE06, relaxed": 2.8}}, "log10 of the rate per second of the lowest hop found at charge 0 (the O–O bond passes to another pair of O), at 250 °C": {"sites": 12, "mean": {"r²SCAN": 4.2, "HSE06": -0.1, "DD-PBE0": -0.3, "HISS": -3.2, "HSE06, relaxed": 0.0}, "standard_deviation": {"r²SCAN": 1.8, "HSE06": 2.0, "DD-PBE0": 2.1, "HISS": 2.2, "HSE06, relaxed": 2.0}}, "log10 of the rate per second of the lowest hop found at charge 0 (the O–O bond passes to another pair of O), at 400 °C": {"sites": 12, "mean": {"r²SCAN": 6.2, "HSE06": 2.9, "DD-PBE0": 2.7, "HISS": 0.5, "HSE06, relaxed": 2.9}, "standard_deviation": {"r²SCAN": 1.4, "HSE06": 1.6, "DD-PBE0": 1.6, "HISS": 1.7, "HSE06, relaxed": 1.6}}}